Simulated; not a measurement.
{"material": "Pnma HfSi(001) on P6₃22 SrTa₄O₁₁(11-22)", "family": "metals on semiconductors and insulators", "design": {"substrate": "SrTa4O11", "film": "HfSi", "fit": 1}, "method": "One abrupt interface between two stoichiometric slabs in vacuum, at 0 K, with the film strained to the substrate. Indices are on the axes of each space group's standard setting. Each crystal was relaxed beforehand in r²SCAN+rVV10 in VASP. The learned potential PET-MAD ranked its faces and endings, and with D3 chose the arrangement, and but for magnetic metals and some other magnets set the film's thinning and inner displacements and each slab's far face, which DFT holds as they are. r²SCAN+rVV10 in our DFT code (PAW, 480 eV, dipole correction) relaxed up to 6 Å on each side of the interface, and the same atoms of each slab alone, for up to three pairs of endings. The values are those of the pair with the highest work of separation less the cost of its two cuts, which is the potential's less what the bare slabs gain in DFT. Band edges are those of the unstrained bulk crystals in HSE06, plus any spin–orbit shift from r²SCAN in VASP, lined up by the atoms' potentials in each slab's middle, and followed to the interface along any field there.", "check_against_measurements": {"summary": "The barriers were compared with published measurements on 249 pairs, whatever face was measured and with a pair's two barriers related by its measured gap, and were 0.45 eV off for electrons and 0.53 for holes (root mean square), with the largest misses on wide gaps. Their differences between two substrates under one metal beat predicting none, though for electrons only narrowly without the gaps of over 5 eV, but those between two metals on one substrate didn't: they were 0.44 eV off against 0.38, though 70% of those measured at 0.2 eV or more had the right sign. The works were compared with those of 62 pairs, mostly from liquid drops on ceramics or glass and then raised by 28% (the median by which the solid metals' calculated surface energies exceed their liquids' measured surface tensions), and were 0.76 J/m² too high on average, most of all on nitrides, SiC and diamond, and their differences were worse than predicting none (1.04 against 0.54 J/m²). The dipole is unchecked. Where two metals' barriers were calculated to differ by 0.65 eV or more, the measured difference was typically a third of that, so a ranking of metals is the calculation's, and may not hold in real contacts. The 25 electron barriers that were calculated at 0.6 eV or less, with 1.5 eV or more for holes, were 0.5 eV too low on average. About a fifth of the library was added after this comparison: most of its magnets, ordered alloys and semimetals, every crystal of over 24 atoms, and those with Pr, Nd or a noble gas. Eleven electron barriers with those metals, seven of them Cr's, were then 0.77 eV off, or 0.43 without Cr on BN, which was 2.2 eV too low. Three more were stopped unfinished.", "properties": {"electron barrier": {"bar": "missed, with an error in a change of substrate of 0.63 eV, against a bar of 0.40 and 1.31 for predicting no change", "least_change_taken_as_resolved": "0.65 eV"}, "hole barrier": {"bar": "missed, with an error in a change of substrate of 0.80 eV, against a bar of 0.40 and 1.71 for predicting no change", "least_change_taken_as_resolved": "0.8 eV"}}, "failed": {"a barrier's change between two metals on one substrate": "an error of 0.44 eV, against a bar of 0.40 and 0.38 for predicting no change", "work of separation": "an error in a change of 1.04 J/m², against a bar of 0.45 and 0.54 for predicting no change"}}, "known_limit": "Against measurements of liquid metals on crystals with a gap, this method's works of separation did worse than predicting no change. They are those of ideal, clean faces, and can be many times the measured ones, above all on diamond, SiC and nitrides.", "warnings": ["Only those faces of SrTa₄O₁₁ that have small cells were tried, so it may have one of lower energy.", "Nothing tests how far the two crystals would react in time, or whether this interface could be grown. Other faces, endings or oxygen contents can give very different values."], "caution": "Some of these results are doubtful; see the notes after them.", "substrate": {"formula": "SrTa4O11", "space_group": "P6_322", "lattice_lengths_A": [6.243, 6.243, 12.349], "face": "(11-22)", "cells_in_the_ending": 1, "outer_planes_before_relaxing": "O₂, O₂ at 0.4 Å, TaO₄ at 0.8 Å, Ta₂O at 1.2 Å (the cut goes through a plane of O₅, and leaves it partly filled, with O₂)", "on_the_relaxed_bare_face": "each element's outermost atom lies at a depth of 0.0 Å for O, 1.0 Å for Ta and 1.3 Å for Sr", "hse06_gap_eV": 4.91, "r2scan_rvv10_gap_without_spin_orbit_coupling_eV": 4.09, "spin_orbit_coupling_included": true, "bare_ionisation_energy_eV": 8.35, "bare_electron_affinity_eV": 3.44}, "film": {"formula": "HfSi", "space_group": "Pnma", "lattice_lengths_A": [6.853, 3.761, 5.218], "face": "(001)", "cells_in_the_ending": 1, "outer_planes_before_relaxing": "HfSi, HfSi at 1.3 Å, HfSi at 2.6 Å", "on_the_relaxed_bare_face": "each element's outermost atom lies at a depth of 0.0 Å for Si and 0.1 Å for Hf", "note": "The lattice lengths are the unstrained crystal's, and the bare levels the strained film's.", "bare_work_function_eV": 3.82}, "fit": "6 cells of HfSi(001) on 1 of SrTa₄O₁₁(11-22), with [010] along [1-100], in 149.6 Å² and 344 atoms; the film is strained by +0.9% and −4.2% in the plane and +0.9% along its normal", "values": {"electron_barrier_eV": 0.55, "hole_barrier_eV": 4.36, "work_of_separation_J_per_m2": 1.47, "shortest_distance_across_A": 1.99, "interface_dipole_eV": -0.18}, "standard_errors": {"work_of_separation_J_per_m2": 0.02, "electron_barrier_eV": 0.06, "hole_barrier_eV": 0.06, "interface_dipole_eV": 0.3, "shortest_distance_across_A": 0.13}, "definitions": {"electron_barrier_eV": "The substrate's conduction edge less the Fermi level.", "hole_barrier_eV": "The Fermi level less the substrate's valence edge.", "work_of_separation_J_per_m2": "The energy to part the interface into two relaxed slabs, with the film still strained.", "shortest_distance_across_A": "The shortest distance between an atom of the substrate and one of the film.", "interface_dipole_eV": "How far joining raises the film's levels against the substrate's, from where a common vacuum level puts them.", "standard_errors": "Rough allowances for tied endings, a field in a slab, charge in r²SCAN's bands or a semimetal's gap on the k-mesh. They aren't statistical, and leave out the method's own error."}, "search": ["the learned potential PET-MAD, with D3's dispersion, relaxed 32 placings of 2 pairs of endings, and has a work of separation of 1.61 J/m² for this one", "SrTa₄O₁₁ ends, before relaxing and in one cell of its face, in O₂, O₂ at 0.4 Å, TaO₄ at 0.8 Å, Ta₂O at 1.2 Å (the cut goes through a plane of O₅, and leaves it partly filled, with O₂)", "HfSi ends, before relaxing and in one cell of its face, in HfSi, HfSi at 1.3 Å, HfSi at 2.6 Å"], "other_endings": ["in the same DFT with SrTa₄O₁₁ ending in O, O₂ at 0.4 Å, O₂ at 0.8 Å, TaO₃ at 1.2 Å (the cut goes through a plane of TaO₅, and leaves it partly filled, with O), which ranks 0.04 J/m² behind: electron barrier 0.67 eV, hole barrier 4.24 eV, dipole −0.77 eV and work of separation 1.51 J/m², with a bare ionisation energy of 8.83 eV for SrTa₄O₁₁ and Si–O nearest across (its joined cell's furthest atom, of O, moved 0.86 Å; less sure, for a rearranged bare slab)", "another pair of endings ties with the first, in this ranking or in the potential's alone, so its values could have come first"], "bonding": "shortest distance across 1.99 Å (Hf–O, the film's atom first); contacts within 1.17 times their covalent radii and 0.7 Å of both atoms' shortest: Hf–O 7.4 per nm² at 1.99–2.35 Å, Si–Ta 2.0 per nm² at 2.57–2.98 Å, Hf–Ta 0.7 per nm² at 3.00 Å, Si–Sr 0.7 per nm² at 3.32 Å, Hf–Sr 0.7 per nm² at 4.00 Å", "structure": {"cell_A": [[10.814, 0.0, 0.0], [0.0, 13.837, 0.0], [0.0, 0.0, 46.08]], "symbols": "O O O O O O O O Ta Ta Ta O O O Sr Sr Ta Ta O O O Ta Ta Ta O O O O O O O O O O O O O O O O Ta Ta Ta O O O Sr Sr Ta Ta O O O Ta Ta Ta O O O O O O O O O O O O O O O O Ta Ta Ta O O O Sr Sr Ta Ta O O O Ta Ta Ta O O O O O O O O O O O O O O O O Ta Ta Ta O O O Sr Sr Ta Ta O O O Ta Ta Ta O O O O O O O O O O O O O O O O Ta Ta Ta O O O Sr Sr Ta Ta O O O Ta Ta Ta O O O O O O O O O O O O O O O O Ta Ta Ta O O O Sr Sr Ta Ta O O O Ta Ta Ta O O O O O O O O O O O O O O O O Ta Ta Ta O O O Sr Sr Ta Ta O O O Ta Ta Ta O O O O O O O O Hf Si Si Hf Hf Si Si Hf Hf Si Si Hf Hf Si Si Hf Hf Si Si Hf Hf Si Si Hf Hf Si Si Hf Hf Si Si Hf Hf Si Si Hf Hf Si Si Hf Hf Si Si Hf Hf Si Si Hf Hf Si Si Hf Hf Si Si Hf Hf Si Si Hf Hf Si Si Hf Hf Si Si Hf Hf Si Si Hf Hf Si Si Hf Hf Si Si Hf Hf Si Si Hf Hf Si Si Hf Hf Si Si Hf Hf Si Si Hf Hf Si Si Hf Hf Si Si Hf Hf Si Si Hf Hf Si Si Hf Hf Si Si Hf Hf Si Si Hf", "substrate_atoms": 224, "positions_from_the_learned_potential_A": [[1.37, 1.08, 6.61], [7.37, 13.41, 6.7], [8.91, 1.84, 7.04], [5.07, 10.75, 7.01], [3.23, 12.97, 7.29], [7.29, 6.02, 7.41], [9.11, 8.12, 7.51], [1.43, 8.2, 7.49], [10.69, 1.39, 7.73], [3.09, 0.97, 7.77], [7.04, 1.03, 7.68], [3.02, 5.88, 7.73], [5.12, 1.24, 7.45], [0.28, 5.71, 7.95], [7.25, 11.32, 7.97], [8.86, 4.39, 8.13], [1.79, 4.56, 8.28], [3.87, 11.33, 8.19], [5.31, 7.78, 8.18], [0.22, 3.14, 8.24], [2.87, 2.95, 7.93], [7.36, 7.42, 8.51], [3.47, 7.61, 8.6], [10.75, 7.69, 8.39], [1.41, 0.74, 9.02], [9.72, 0.15, 8.84], [7.27, 2.64, 9.0], [3.32, 9.56, 8.85], [5.18, 12.03, 9.34], [7.09, 13.81, 9.3], [9.03, 6.63, 9.43], [2.34, 11.92, 9.6], [7.66, 9.3, 9.47], [1.69, 7.41, 9.78], [3.69, 0.58, 9.63], [10.42, 9.12, 9.75], [8.67, 11.66, 10.07], [2.02, 4.6, 10.1], [4.0, 6.78, 10.26], [6.68, 6.72, 10.25], [5.45, 13.62, 10.54], [9.01, 13.48, 10.53], [2.01, 13.47, 10.6], [8.5, 4.37, 10.64], [0.06, 13.33, 11.02], [5.73, 4.22, 10.95], [1.73, 9.82, 10.88], [3.62, 2.92, 11.01], [7.25, 2.94, 10.91], [8.92, 9.8, 10.83], [0.01, 6.24, 11.17], [5.7, 1.58, 11.06], [8.49, 1.4, 11.2], [1.91, 6.23, 11.38], [8.93, 6.18, 11.36], [5.43, 6.05, 11.56], [6.7, 12.92, 11.72], [4.02, 12.98, 11.67], [2.09, 1.17, 11.85], [8.78, 8.08, 11.79], [10.45, 10.66, 11.96], [1.82, 12.19, 12.2], [3.6, 5.27, 12.15], [7.74, 10.42, 12.37], [2.34, 7.77, 12.37], [7.21, 6.02, 12.56], [9.01, 12.93, 12.56], [5.07, 7.62, 12.68], [3.41, 10.15, 12.89], [7.41, 3.22, 12.92], [9.48, 5.29, 13.06], [1.33, 5.29, 13.06], [10.81, 12.15, 13.16], [3.47, 12.05, 13.37], [7.34, 12.05, 13.37], [3.07, 2.96, 13.44], [5.41, 11.86, 13.74], [0.34, 2.8, 13.74], [7.21, 8.39, 13.76], [9.01, 1.47, 13.76], [1.8, 1.47, 13.76], [3.6, 8.39, 13.76], [5.41, 4.92, 13.78], [0.34, 0.14, 13.78], [3.07, 13.82, 14.09], [7.34, 4.73, 14.16], [3.47, 4.73, 14.16], [10.81, 4.63, 14.36], [1.33, 11.49, 14.47], [9.48, 11.49, 14.47], [7.41, 13.56, 14.61], [3.41, 6.62, 14.64], [5.07, 9.16, 14.85], [7.21, 10.76, 14.96], [9.01, 3.84, 14.96], [2.34, 9.01, 15.15], [7.74, 6.36, 15.16], [1.8, 4.61, 15.35], [3.6, 11.53, 15.35], [10.48, 6.21, 15.47], [8.81, 8.74, 15.67], [2.0, 1.81, 15.7], [4.07, 3.88, 15.84], [6.74, 3.88, 15.84], [5.41, 10.74, 15.95], [8.88, 10.64, 16.15], [1.94, 10.64, 16.15], [8.48, 1.55, 16.22], [10.81, 10.45, 16.53], [5.74, 1.39, 16.53], [1.8, 6.98, 16.55], [3.6, 0.06, 16.55], [7.21, 0.06, 16.55], [9.01, 6.98, 16.55], [10.81, 3.51, 16.57], [5.74, 12.57, 16.57], [8.48, 12.41, 16.87], [1.94, 3.32, 16.94], [8.88, 3.32, 16.94], [5.41, 3.22, 17.15], [6.74, 10.08, 17.25], [4.07, 10.08, 17.25], [2.0, 12.15, 17.39], [8.81, 5.22, 17.42], [10.48, 7.75, 17.63], [1.8, 9.35, 17.75], [3.6, 2.44, 17.75], [7.74, 7.6, 17.94], [2.34, 4.95, 17.95], [7.21, 3.2, 18.13], [9.01, 10.12, 18.13], [5.07, 4.8, 18.25], [3.41, 7.34, 18.46], [7.41, 0.4, 18.49], [9.48, 2.47, 18.63], [1.33, 2.47, 18.63], [10.81, 9.34, 18.73], [3.47, 9.23, 18.94], [7.34, 9.23, 18.94], [3.07, 0.14, 19.01], [5.41, 9.04, 19.32], [0.34, 13.82, 19.32], [7.21, 5.57, 19.33], [9.01, 12.49, 19.33], [1.8, 12.49, 19.33], [3.6, 5.57, 19.33], [0.34, 11.16, 19.35], [5.41, 2.1, 19.35], [3.07, 11.01, 19.66], [7.34, 1.91, 19.73], [3.47, 1.91, 19.73], [10.81, 1.81, 19.94], [1.33, 8.67, 20.04], [9.48, 8.67, 20.04], [7.41, 10.74, 20.18], [3.41, 3.81, 20.21], [5.07, 6.35, 20.42], [7.21, 7.95, 20.53], [9.01, 1.03, 20.53], [2.25, 6.12, 20.7], [7.69, 3.56, 20.79], [1.82, 1.88, 20.96], [3.58, 8.69, 20.94], [10.39, 3.42, 21.14], [8.67, 5.91, 21.4], [2.11, 12.87, 21.24], [4.06, 1.09, 21.44], [6.77, 1.06, 21.41], [5.34, 7.93, 21.5], [8.92, 7.84, 21.7], [1.95, 7.72, 21.66], [8.54, 12.53, 21.99], [10.79, 7.59, 22.12], [5.76, 12.41, 22.0], [1.8, 4.1, 22.23], [3.63, 11.11, 22.1], [7.24, 11.02, 22.1], [8.95, 4.13, 22.18], [5.73, 9.75, 22.08], [0.04, 0.76, 22.01], [8.49, 9.57, 22.49], [2.02, 0.53, 22.46], [8.91, 0.54, 22.55], [5.49, 0.36, 22.6], [6.46, 7.26, 22.96], [3.89, 7.25, 22.84], [1.88, 9.41, 22.82], [8.6, 2.42, 23.05], [10.38, 4.88, 23.35], [1.72, 6.46, 23.28], [3.73, 13.49, 23.36], [7.64, 4.79, 23.9], [2.42, 2.02, 23.7], [7.12, 0.13, 23.77], [8.86, 7.26, 23.71], [5.31, 2.09, 23.76], [3.48, 4.49, 24.35], [7.1, 11.13, 24.07], [9.76, 0.33, 24.23], [1.37, 13.12, 23.85], [10.7, 6.56, 24.28], [3.28, 6.44, 24.62], [7.1, 6.47, 24.53], [2.93, 11.12, 24.66], [5.19, 6.54, 25.31], [0.22, 10.99, 24.82], [7.42, 2.57, 25.25], [8.86, 9.67, 25.14], [1.71, 9.64, 24.63], [3.97, 2.62, 24.93], [0.21, 8.43, 24.88], [4.98, 12.66, 25.44], [2.93, 8.3, 25.22], [6.87, 12.57, 25.33], [2.98, 13.02, 25.19], [10.69, 12.83, 25.26], [1.5, 6.14, 25.56], [9.77, 6.15, 25.85], [7.63, 7.61, 25.96], [3.8, 0.91, 25.88], [5.07, 3.03, 26.38], [8.81, 12.43, 25.68], [7.0, 0.42, 26.4], [1.37, 0.13, 26.0], [8.61, 3.01, 39.36], [10.41, 1.17, 39.47], [10.41, 4.73, 38.4], [8.61, 6.69, 38.16], [10.41, 2.17, 36.86], [8.61, 4.14, 36.83], [8.61, 7.58, 35.61], [10.41, 5.63, 35.55], [8.61, 3.2, 34.26], [10.41, 1.25, 34.17], [10.41, 4.71, 33.01], [8.61, 6.66, 32.91], [10.4, 2.18, 31.66], [8.61, 4.13, 31.57], [8.61, 7.59, 30.33], [10.42, 5.65, 30.34], [8.59, 3.24, 29.05], [10.37, 1.29, 28.89], [10.42, 4.57, 27.89], [8.68, 6.64, 27.54], [8.61, 9.93, 39.36], [10.41, 8.09, 39.47], [10.41, 11.65, 38.4], [8.61, 13.61, 38.16], [10.41, 9.09, 36.86], [8.61, 11.06, 36.83], [8.61, 0.66, 35.61], [10.41, 12.55, 35.55], [8.61, 10.12, 34.26], [10.41, 8.17, 34.17], [10.41, 11.63, 33.01], [8.61, 13.58, 32.91], [10.42, 9.08, 31.61], [8.59, 11.03, 31.58], [8.62, 0.67, 30.4], [10.39, 12.55, 30.36], [8.61, 10.15, 29.08], [10.43, 8.22, 28.82], [10.45, 11.5, 27.8], [8.55, 13.4, 27.71], [1.4, 3.01, 39.36], [3.2, 1.17, 39.47], [3.2, 4.73, 38.4], [1.4, 6.69, 38.16], [3.2, 2.17, 36.86], [1.4, 4.14, 36.83], [1.4, 7.58, 35.61], [3.2, 5.63, 35.55], [1.4, 3.2, 34.26], [3.2, 1.25, 34.17], [3.2, 4.71, 33.01], [1.4, 6.66, 32.91], [3.21, 2.17, 31.63], [1.4, 4.12, 31.56], [1.41, 7.58, 30.32], [3.21, 5.63, 30.29], [1.45, 3.23, 29.02], [3.2, 1.25, 28.93], [3.19, 4.76, 27.7], [1.32, 6.5, 27.56], [1.4, 9.93, 39.36], [3.2, 8.09, 39.47], [3.2, 11.65, 38.4], [1.4, 13.61, 38.16], [3.2, 9.09, 36.86], [1.4, 11.06, 36.83], [1.4, 0.66, 35.61], [3.2, 12.55, 35.55], [1.4, 10.12, 34.26], [3.2, 8.17, 34.17], [3.2, 11.63, 33.01], [1.4, 13.58, 32.91], [3.21, 9.07, 31.61], [1.41, 11.04, 31.58], [1.38, 0.69, 30.42], [3.22, 12.57, 30.33], [1.46, 10.15, 29.06], [3.2, 8.11, 28.77], [3.2, 11.62, 27.69], [1.32, 13.44, 27.92], [5.0, 3.01, 39.36], [6.8, 1.17, 39.47], [6.81, 4.73, 38.4], [5.0, 6.69, 38.16], [6.81, 2.17, 36.86], [5.0, 4.14, 36.83], [5.01, 7.58, 35.61], [6.81, 5.63, 35.55], [5.01, 3.2, 34.26], [6.81, 1.25, 34.17], [6.81, 4.71, 33.01], [5.01, 6.66, 32.91], [6.81, 2.17, 31.64], [5.01, 4.1, 31.48], [4.99, 7.57, 30.31], [6.81, 5.64, 30.28], [5.04, 3.2, 28.66], [6.81, 1.27, 28.98], [6.94, 4.75, 27.67], [5.08, 6.58, 27.5], [5.0, 9.93, 39.36], [6.8, 8.09, 39.47], [6.81, 11.65, 38.4], [5.0, 13.61, 38.16], [6.81, 9.09, 36.86], [5.0, 11.06, 36.83], [5.01, 0.66, 35.61], [6.81, 12.55, 35.55], [5.01, 10.12, 34.26], [6.81, 8.17, 34.17], [6.81, 11.63, 33.01], [5.01, 13.58, 32.91], [6.79, 9.07, 31.62], [5.01, 11.04, 31.57], [5.01, 0.69, 30.37], [6.79, 12.55, 30.26], [4.93, 10.14, 29.05], [6.79, 8.21, 28.88], [6.74, 11.39, 27.68], [5.04, 13.62, 27.5]], "relaxed_positions_A": [[1.37, 1.08, 6.61], [7.37, 13.41, 6.7], [8.91, 1.84, 7.04], [5.07, 10.75, 7.01], [3.23, 12.97, 7.29], [7.29, 6.02, 7.41], [9.11, 8.12, 7.51], [1.43, 8.2, 7.49], [10.69, 1.39, 7.73], [3.09, 0.97, 7.77], [7.04, 1.03, 7.68], [3.02, 5.88, 7.73], [5.12, 1.24, 7.45], [0.28, 5.71, 7.95], [7.25, 11.32, 7.97], [8.86, 4.39, 8.13], [1.79, 4.56, 8.28], [3.87, 11.33, 8.19], [5.31, 7.78, 8.18], [0.22, 3.14, 8.24], [2.87, 2.95, 7.93], [7.36, 7.42, 8.51], [3.47, 7.61, 8.6], [10.75, 7.69, 8.39], [1.41, 0.74, 9.02], [9.72, 0.15, 8.84], [7.27, 2.64, 9.0], [3.32, 9.56, 8.85], [5.18, 12.03, 9.34], [7.09, 13.81, 9.3], [9.03, 6.63, 9.43], [2.34, 11.92, 9.6], [7.66, 9.3, 9.47], [1.69, 7.41, 9.78], [3.69, 0.58, 9.63], [10.42, 9.12, 9.75], [8.67, 11.66, 10.07], [2.02, 4.6, 10.1], [4.0, 6.78, 10.26], [6.68, 6.72, 10.25], [5.45, 13.62, 10.54], [9.01, 13.48, 10.53], [2.01, 13.47, 10.6], [8.5, 4.37, 10.64], [0.06, 13.33, 11.02], [5.73, 4.22, 10.95], [1.73, 9.82, 10.88], [3.62, 2.92, 11.01], [7.25, 2.94, 10.91], [8.92, 9.8, 10.83], [0.01, 6.24, 11.17], [5.7, 1.58, 11.06], [8.49, 1.4, 11.2], [1.91, 6.23, 11.38], [8.93, 6.18, 11.36], [5.43, 6.05, 11.56], [6.7, 12.92, 11.72], [4.02, 12.98, 11.67], [2.09, 1.17, 11.85], [8.78, 8.08, 11.79], [10.45, 10.66, 11.96], [1.82, 12.19, 12.2], [3.6, 5.27, 12.15], [7.74, 10.42, 12.37], [2.34, 7.77, 12.37], [7.21, 6.02, 12.56], [9.01, 12.93, 12.56], [5.07, 7.62, 12.68], [3.41, 10.15, 12.89], [7.41, 3.22, 12.92], [9.48, 5.29, 13.06], [1.33, 5.29, 13.06], [10.81, 12.15, 13.16], [3.47, 12.05, 13.37], [7.34, 12.05, 13.37], [3.07, 2.96, 13.44], [5.41, 11.86, 13.74], [0.34, 2.8, 13.74], [7.21, 8.39, 13.76], [9.01, 1.47, 13.76], [1.8, 1.47, 13.76], [3.6, 8.39, 13.76], [5.41, 4.92, 13.78], [0.34, 0.14, 13.78], [3.07, 13.82, 14.09], [7.34, 4.73, 14.16], [3.47, 4.73, 14.16], [10.81, 4.63, 14.36], [1.33, 11.49, 14.47], [9.48, 11.49, 14.47], [7.41, 13.56, 14.61], [3.41, 6.62, 14.64], [5.07, 9.16, 14.85], [7.21, 10.76, 14.96], [9.01, 3.84, 14.96], [2.34, 9.01, 15.15], [7.74, 6.36, 15.16], [1.8, 4.61, 15.35], [3.6, 11.53, 15.35], [10.48, 6.21, 15.47], [8.81, 8.74, 15.67], [2.0, 1.81, 15.7], [4.07, 3.88, 15.84], [6.74, 3.88, 15.84], [5.41, 10.74, 15.95], [8.88, 10.64, 16.15], [1.94, 10.64, 16.15], [8.48, 1.55, 16.22], [10.81, 10.45, 16.53], [5.74, 1.39, 16.53], [1.8, 6.98, 16.55], [3.6, 0.06, 16.55], [7.21, 0.06, 16.55], [9.01, 6.98, 16.55], [10.81, 3.51, 16.57], [5.74, 12.57, 16.57], [8.48, 12.41, 16.87], [1.94, 3.32, 16.94], [8.88, 3.32, 16.94], [5.41, 3.22, 17.15], [6.74, 10.08, 17.25], [4.07, 10.08, 17.25], [2.0, 12.15, 17.39], [8.81, 5.22, 17.42], [10.48, 7.75, 17.63], [1.8, 9.35, 17.75], [3.6, 2.44, 17.75], [7.74, 7.6, 17.94], [2.34, 4.95, 17.95], [7.21, 3.2, 18.13], [9.01, 10.12, 18.13], [5.07, 4.8, 18.25], [3.41, 7.34, 18.46], [7.41, 0.4, 18.49], [9.48, 2.47, 18.63], [1.33, 2.47, 18.63], [10.81, 9.34, 18.73], [3.47, 9.23, 18.94], [7.34, 9.23, 18.94], [3.07, 0.14, 19.01], [5.41, 9.04, 19.32], [0.34, 13.82, 19.32], [7.21, 5.57, 19.33], [9.01, 12.49, 19.33], [1.8, 12.49, 19.33], [3.6, 5.57, 19.33], [0.34, 11.16, 19.35], [5.41, 2.1, 19.35], [3.07, 11.01, 19.66], [7.34, 1.91, 19.73], [3.47, 1.91, 19.73], [10.81, 1.81, 19.94], [1.33, 8.67, 20.04], [9.48, 8.67, 20.04], [7.41, 10.74, 20.18], [3.41, 3.81, 20.21], [5.07, 6.35, 20.42], [7.21, 7.95, 20.53], [9.01, 1.03, 20.53], [2.27, 6.12, 20.7], [7.69, 3.54, 20.74], [1.82, 1.87, 20.93], [3.58, 8.67, 20.94], [10.39, 3.36, 21.11], [8.68, 5.9, 21.33], [2.11, 12.84, 21.22], [4.04, 1.08, 21.43], [6.73, 1.02, 21.35], [5.35, 7.87, 21.61], [8.9, 7.82, 21.69], [1.96, 7.71, 21.71], [8.55, 12.52, 21.97], [10.78, 7.55, 22.09], [5.75, 12.4, 21.99], [1.78, 4.1, 22.25], [3.62, 11.08, 22.11], [7.23, 11.01, 22.12], [8.91, 4.15, 22.2], [5.73, 9.71, 22.09], [0.05, 0.73, 22.0], [8.51, 9.59, 22.46], [2.04, 0.54, 22.44], [8.94, 0.52, 22.54], [5.5, 0.35, 22.61], [6.45, 7.16, 23.0], [3.86, 7.29, 22.87], [1.84, 9.4, 22.83], [8.58, 2.37, 22.98], [10.39, 4.88, 23.25], [1.71, 6.46, 23.31], [3.74, 13.46, 23.34], [7.69, 4.73, 23.75], [2.42, 1.99, 23.67], [7.13, 0.13, 23.74], [8.83, 7.3, 23.64], [5.27, 2.06, 23.75], [3.41, 4.47, 24.4], [7.07, 11.14, 24.05], [9.77, 0.4, 24.25], [1.38, 13.13, 23.82], [10.64, 6.54, 24.27], [3.24, 6.42, 24.71], [7.22, 6.42, 24.63], [2.94, 11.1, 24.62], [5.2, 6.5, 25.3], [0.18, 11.02, 24.83], [7.42, 2.54, 25.2], [8.83, 9.69, 25.12], [1.65, 9.65, 24.65], [3.96, 2.62, 24.96], [0.13, 8.42, 24.82], [4.99, 12.7, 25.4], [2.83, 8.3, 25.24], [6.88, 12.55, 25.38], [3.01, 12.98, 25.17], [10.68, 12.87, 25.22], [1.32, 6.14, 25.58], [9.38, 5.99, 25.59], [7.61, 7.7, 25.97], [3.77, 0.89, 25.87], [5.11, 2.99, 26.35], [8.82, 12.42, 25.64], [7.01, 0.42, 26.38], [1.42, 0.03, 26.0], [8.64, 3.0, 39.38], [10.44, 1.16, 39.49], [10.44, 4.72, 38.43], [8.64, 6.68, 38.19], [10.44, 2.16, 36.89], [8.64, 4.13, 36.85], [8.64, 7.57, 35.64], [10.44, 5.62, 35.57], [8.64, 3.19, 34.29], [10.44, 1.24, 34.19], [10.44, 4.7, 33.03], [8.64, 6.65, 32.94], [10.43, 2.16, 31.66], [8.63, 4.11, 31.57], [8.65, 7.56, 30.33], [10.45, 5.65, 30.35], [8.63, 3.26, 29.04], [10.39, 1.26, 28.84], [10.45, 4.63, 27.83], [8.69, 6.64, 27.52], [8.64, 9.92, 39.38], [10.44, 8.08, 39.49], [10.44, 11.63, 38.43], [8.64, 13.6, 38.19], [10.44, 9.08, 36.89], [8.64, 11.05, 36.85], [8.64, 0.65, 35.64], [10.44, 12.53, 35.57], [8.64, 10.11, 34.29], [10.44, 8.16, 34.19], [10.44, 11.62, 33.03], [8.64, 13.57, 32.94], [10.44, 9.05, 31.61], [8.62, 11.01, 31.59], [8.65, 0.65, 30.41], [10.42, 12.54, 30.36], [8.62, 10.13, 29.1], [10.47, 8.2, 28.76], [10.44, 11.44, 27.82], [8.6, 13.38, 27.71], [1.43, 3.0, 39.38], [3.23, 1.16, 39.49], [3.23, 4.72, 38.43], [1.43, 6.68, 38.19], [3.23, 2.16, 36.89], [1.43, 4.13, 36.85], [1.43, 7.57, 35.64], [3.23, 5.62, 35.57], [1.43, 3.19, 34.29], [3.23, 1.24, 34.19], [3.23, 4.7, 33.03], [1.43, 6.65, 32.94], [3.24, 2.14, 31.65], [1.44, 4.1, 31.56], [1.44, 7.55, 30.34], [3.24, 5.61, 30.29], [1.45, 3.23, 29.02], [3.22, 1.23, 28.92], [3.21, 4.7, 27.73], [1.45, 6.52, 27.6], [1.43, 9.92, 39.38], [3.23, 8.08, 39.49], [3.23, 11.63, 38.43], [1.43, 13.6, 38.19], [3.23, 9.08, 36.89], [1.43, 11.05, 36.85], [1.43, 0.65, 35.64], [3.23, 12.53, 35.57], [1.43, 10.11, 34.29], [3.23, 8.16, 34.19], [3.23, 11.62, 33.03], [1.43, 13.57, 32.94], [3.24, 9.06, 31.62], [1.43, 11.02, 31.58], [1.4, 0.67, 30.44], [3.24, 12.56, 30.33], [1.5, 10.14, 29.06], [3.25, 8.12, 28.76], [3.27, 11.63, 27.69], [1.32, 13.38, 27.93], [5.03, 3.0, 39.38], [6.83, 1.16, 39.49], [6.83, 4.72, 38.43], [5.03, 6.68, 38.19], [6.83, 2.16, 36.89], [5.03, 4.13, 36.85], [5.03, 7.57, 35.64], [6.84, 5.62, 35.57], [5.03, 3.19, 34.29], [6.84, 1.24, 34.19], [6.84, 4.7, 33.03], [5.03, 6.65, 32.94], [6.83, 2.14, 31.65], [5.04, 4.08, 31.47], [5.03, 7.54, 30.34], [6.84, 5.63, 30.27], [5.08, 3.19, 28.66], [6.86, 1.26, 28.97], [6.97, 4.74, 27.64], [5.05, 6.53, 27.45], [5.03, 9.92, 39.38], [6.83, 8.08, 39.49], [6.83, 11.63, 38.43], [5.03, 13.6, 38.19], [6.83, 9.08, 36.89], [5.03, 11.05, 36.85], [5.03, 0.65, 35.64], [6.84, 12.53, 35.57], [5.03, 10.11, 34.29], [6.84, 8.16, 34.19], [6.84, 11.62, 33.03], [5.03, 13.57, 32.94], [6.82, 9.04, 31.63], [5.04, 11.02, 31.57], [5.03, 0.66, 30.38], [6.83, 12.55, 30.28], [4.97, 10.14, 29.07], [6.8, 8.17, 28.85], [6.75, 11.42, 27.69], [5.07, 13.66, 27.5]], "largest_force_eV_per_A": 0.047}, "notes_on_the_results": {"warnings": ["SrTa₄O₁₁'s bare levels, and so the dipole, are those of its partly filled plane, and may be far from a real surface's. So may the line-up, where the crystals hardly bond.", "The joined cell has rearranged, moving an atom of O in SrTa₄O₁₁ by 1.2 Å, and another search could end elsewhere."]}, "run_times": ["structure search with the learned potential PET-MAD and D3 (344 atoms): 1,614 s on 16 vCPUs (AMD EPYC).", "r²SCAN+rVV10 potentials and edges of a bulk crystal in our DFT code (32 atoms): 9 s on 16 vCPUs (AMD EPYC).", "HSE06 band edges of a bulk crystal in our DFT code (32 atoms): 24 s on 60 vCPUs (AMD EPYC).", "r²SCAN+rVV10 relaxation of a slab in our DFT code, 6 runs (120 to 344 atoms): 382 to 4,273 s each on 16 vCPUs (AMD EPYC, Intel Xeon).", "r²SCAN+rVV10 single point of a slab in our DFT code, 2 runs (344 atoms): 699 to 791 s each on 60 vCPUs (Intel Xeon).", "r²SCAN+rVV10 single point of a slab in our DFT code, 3 runs (120 to 224 atoms): 225 to 704 s each on 16 vCPUs (AMD EPYC, Intel Xeon)."]}